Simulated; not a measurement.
{"formula": "Sc5Bi2As", "space_group": "Pnma", "property": "orbital make-up of the electronic states", "method": {"name": "r²SCAN, with Löwdin's projections of the states", "program": "our DFT code", "known_error": "In our tests on 61 crystals, our DFT code and VASP agreed within 0.05 eV on a centre and 1 point on a share nine times in ten, but another choice of orbitals often changes a share by 10 to 60% of itself, and typically moves a centre by 0.1 eV, or by 0.3 for an early metal's d and 0.7 for a metal's p."}, "notes": ["Our DFT code projects the states on free atoms' orbitals, made orthogonal by Löwdin's method, and our own script averages over energy, so counts and shares are approximate.", "A shell's centre is the mean energy of the middle 80% of its filled states, over all its element's atoms, and its marks are the means around their 10% and 90% points. Its count includes its share of the bonds, so a formally empty shell has one too.", "Energies are from the Fermi level, and states are counted down to −17 eV. A shell may have gaps between its marks, so its centre is a mean and needn't be a level. Weight in a distant band can pull a mark far out, and the centre too.", "Densities of states are of both spins, and are converged to about 5%, except beside narrow peaks and in dips. Those at the Fermi level are averaged over about 0.1 eV, so beside a steep edge they take in its tail.", "The rest of the states lies in shells that aren't named, such as most elements' outer s, or in no orbital, as between the atoms. Most metals' empty p shells aren't projected on, so their neighbours' counts and shares take in part of that weight.", "The d shell of Sc is wide enough to take in part of the neighbours' states, so its weight in the filled states and at the Fermi level can be too high.", "These states are calculated without spin–orbit coupling, which would split Bi 6p."], "caution": "The crystal's structure or ground state is in some doubt; see the notes after the results.", "values": {"filled_shells": {"Sc 3d": {"electrons_per_atom": 1.9, "centre_eV": -1.66, "lower_mark_eV": -5.6, "upper_mark_eV": -0.2}, "Bi 6s": {"electrons_per_atom": 1.6, "centre_eV": -11.67, "lower_mark_eV": -12.2, "upper_mark_eV": -10.5}, "Bi 6p": {"electrons_per_atom": 4.0, "centre_eV": -3.27, "lower_mark_eV": -4.9, "upper_mark_eV": -2.0}, "As 4s": {"electrons_per_atom": 1.6, "centre_eV": -11.53, "lower_mark_eV": -11.9, "upper_mark_eV": -10.4}, "As 4p": {"electrons_per_atom": 4.1, "centre_eV": -3.59, "lower_mark_eV": -4.9, "upper_mark_eV": -2.4}}, "states_at_the_fermi_level_per_eV_per_atom": 0.72, "mean_states_per_eV_per_atom_in_ranges_from_the_fermi_level": {"−1.5 to 0 eV": 0.5, "−0.3 to 0 eV": 0.84, "0 to 0.3 eV": 0.68, "0 to 1.5 eV": 0.87}, "shares_at_the_fermi_level_percent": {"Sc 3d": 88, "Bi 6p": 2, "As 4p": 1, "the rest": 9}, "states_at_the_fermi_level_per_eV_per_atom_of_its_element": {"Sc 3d": 1.01, "Bi 6s": 0.004, "Bi 6p": 0.062, "As 4s": 0.005, "As 4p": 0.052}}, "structure": {"cell": {"a": 11.314, "b": 8.61, "c": 7.532}, "sites": [["Sc", "4c", 0.0019, 0.25, 0.0349], ["Sc", "4c", 0.209, 0.25, 0.3445], ["Sc", "4c", 0.2923, 0.25, 0.8622], ["Sc", "8d", 0.0615, 0.0579, 0.6829], ["Bi", "8d", 0.1739, 0.5101, 0.0713], ["As", "4c", 0.4773, 0.25, 0.0872]], "relaxed_in": "r²SCAN", "starting_structure": "a guess, made by putting other elements into another crystal's structure, and relaxing or resizing it with learned potentials"}, "ground_state": {"method": "r²SCAN", "program": "our DFT code", "energy_above_hull_meV_per_atom": 0, "magnetic_order": "ferromagnetic", "kind_of_order_is_decided_in_this_method": false}, "notes_on_the_results": {"notes": ["Within 1.5 eV of the Fermi level the density of states, per eV and atom and averaged over about 0.1 eV, is highest (1.14) at the upper end of that range. Unaveraged, it is under 0.002, as in a gap or a very light band, from about −1.52 to −1.12 eV.", "The remaining notes are on the crystal's structure and ground state.", "The magnetic order is undecided, since the lowest states are too close to rank with confidence. DFT often gives a metal weak moments that the real one lacks, so this one's may not be real."]}, "run_times": {"this_property": ["Our DFT code, r²SCAN single point with density of states (32 atoms, 80 k-points, 432-point k-mesh for the density of states, spin-polarised): 16 min on 16 vCPUs (Intel Xeon)."]}}